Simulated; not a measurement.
{"material": "Pm-3m AuZn(100) on P6₃mc CdS(11-20)", "family": "metals on semiconductors and insulators", "design": {"substrate": "CdS", "film": "AuZn", "fit": 1}, "method": "One abrupt interface between two stoichiometric slabs in vacuum, at 0 K, with the film strained to the substrate. Indices are on the axes of each space group's standard setting. Each crystal was relaxed beforehand in r²SCAN+rVV10 in VASP. The learned potential PET-MAD ranked its faces and endings, and with D3 chose the arrangement, and but for magnetic metals and some other magnets set the film's thinning and inner displacements and each slab's far face, which DFT holds as they are. r²SCAN+rVV10 in our DFT code (PAW, 480 eV, dipole correction) relaxed up to 6 Å on each side of the interface, and the same atoms of each slab alone, for up to three pairs of endings. The values are those of the pair with the highest work of separation less the cost of its two cuts, which is the potential's less what the bare slabs gain in DFT. Band edges are those of the unstrained bulk crystals in HSE06, plus any spin–orbit shift from r²SCAN in VASP, lined up by the atoms' potentials in each slab's middle, and followed to the interface along any field there.", "check_against_measurements": {"summary": "The barriers were compared with published measurements on 249 pairs, whatever face was measured and with a pair's two barriers related by its measured gap, and were 0.45 eV off for electrons and 0.53 for holes (root mean square), with the largest misses on wide gaps. Their differences between two substrates under one metal beat predicting none, though for electrons only narrowly without the gaps of over 5 eV, but those between two metals on one substrate didn't: they were 0.44 eV off against 0.38, though 70% of those measured at 0.2 eV or more had the right sign. The works were compared with those of 62 pairs, mostly from liquid drops on ceramics or glass and then raised by 28% (the median by which the solid metals' calculated surface energies exceed their liquids' measured surface tensions), and were 0.76 J/m² too high on average, most of all on nitrides, SiC and diamond, and their differences were worse than predicting none (1.04 against 0.54 J/m²). The dipole is unchecked. Where two metals' barriers were calculated to differ by 0.65 eV or more, the measured difference was typically a third of that, so a ranking of metals is the calculation's, and may not hold in real contacts. The 25 electron barriers that were calculated at 0.6 eV or less, with 1.5 eV or more for holes, were 0.5 eV too low on average. About a fifth of the library was added after this comparison: most of its magnets, ordered alloys and semimetals, every crystal of over 24 atoms, and those with Pr, Nd or a noble gas. Eleven electron barriers with those metals, seven of them Cr's, were then 0.77 eV off, or 0.43 without Cr on BN, which was 2.2 eV too low. Three more were stopped unfinished.", "properties": {"electron barrier": {"bar": "missed, with an error in a change of substrate of 0.63 eV, against a bar of 0.40 and 1.31 for predicting no change", "least_change_taken_as_resolved": "0.65 eV"}, "hole barrier": {"bar": "missed, with an error in a change of substrate of 0.80 eV, against a bar of 0.40 and 1.71 for predicting no change", "least_change_taken_as_resolved": "0.8 eV"}}, "failed": {"a barrier's change between two metals on one substrate": "an error of 0.44 eV, against a bar of 0.40 and 0.38 for predicting no change", "work of separation": "an error in a change of 1.04 J/m², against a bar of 0.45 and 0.54 for predicting no change"}}, "known_limit": "Against measurements of liquid metals on crystals with a gap, this method's works of separation did worse than predicting no change. They are those of ideal, clean faces, and can be many times the measured ones, above all on diamond, SiC and nitrides.", "warnings": ["Nothing tests how far the two crystals would react in time, or whether this interface could be grown. Other faces, endings or oxygen contents can give very different values."], "caution": "Some of these results are doubtful; see the notes after them.", "substrate": {"formula": "CdS", "space_group": "P6_3mc", "lattice_lengths_A": [4.149, 4.149, 6.761], "face": "(11-20)", "cells_in_the_ending": 1, "outer_planes_before_relaxing": "Cd₂S₂, Cd₂S₂ at 2.1 Å", "on_the_relaxed_bare_face": "each element's outermost atom lies at a depth of 0.0 Å for S and 0.6 Å for Cd", "hse06_gap_eV": 2.19, "r2scan_rvv10_gap_without_spin_orbit_coupling_eV": 1.59, "spin_orbit_coupling_included": true, "bare_ionisation_energy_eV": 6.67, "bare_electron_affinity_eV": 4.48}, "film": {"formula": "AuZn", "space_group": "Pm-3m", "lattice_lengths_A": [3.14, 3.14, 3.14], "face": "(100)", "cells_in_the_ending": 1, "outer_planes_before_relaxing": "Zn, Au at 1.6 Å", "on_the_relaxed_bare_face": "each element's outermost atom lies at a depth of 0.0 Å for Zn and 0.5 Å for Au", "note": "The lattice lengths are the unstrained crystal's, and the bare levels the strained film's.", "bare_work_function_eV": 4.31}, "fit": "5 cells of AuZn(100) on 1 of CdS(11-20), with [02-1] along [0001], in 48.6 Å² and 76 atoms; the film is strained by +2.4% and −3.7% in the plane and +1.8% along its normal", "values": {"electron_barrier_eV": 0.58, "hole_barrier_eV": 1.61, "work_of_separation_J_per_m2": 1.11, "shortest_distance_across_A": 2.27, "interface_dipole_eV": -0.75}, "standard_errors": {}, "definitions": {"electron_barrier_eV": "The substrate's conduction edge less the Fermi level.", "hole_barrier_eV": "The Fermi level less the substrate's valence edge.", "work_of_separation_J_per_m2": "The energy to part the interface into two relaxed slabs, with the film still strained.", "shortest_distance_across_A": "The shortest distance between an atom of the substrate and one of the film.", "interface_dipole_eV": "How far joining raises the film's levels against the substrate's, from where a common vacuum level puts them."}, "search": ["the learned potential PET-MAD, with D3's dispersion, relaxed 32 placings of 2 pairs of endings, and has a work of separation of 1.15 J/m² for this one", "CdS ends, before relaxing and in one cell of its face, in Cd₂S₂, Cd₂S₂ at 2.1 Å", "AuZn ends, before relaxing and in one cell of its face, in Zn, Au at 1.6 Å"], "other_endings": ["in the same DFT with AuZn ending in Au, Zn at 1.6 Å, which ranks 0.28 J/m² behind: electron barrier 0.63 eV, hole barrier 1.56 eV, dipole −0.18 eV and work of separation 0.94 J/m², with a bare work function of 4.94 eV for AuZn and Au–S nearest across (its joined cell's furthest atom, of Au, moved 1.05 Å)"], "bonding": "shortest distance across 2.27 Å (Zn–S, the film's atom first); contacts within 1.17 times their covalent radii and 0.7 Å of both atoms' shortest: Zn–S 4.1 per nm² at 2.27 Å, Zn–Cd 4.1 per nm² at 2.69–2.73 Å, Au–Cd 4.1 per nm² at 2.84–3.06 Å", "structure": {"cell_A": [[6.761, 0.0, 0.0], [0.0, 7.187, 0.0], [0.0, 0.0, 43.2]], "symbols": "Cd Cd S S Cd Cd S S Cd Cd S S Cd Cd S S Cd Cd S S Cd Cd S S Cd Cd S S Cd Cd S S Cd Cd S S Au Zn Au Zn Au Zn Au Zn Au Zn Au Zn Au Zn Au Zn Au Zn Au Zn Au Zn Au Zn Au Zn Au Zn Au Zn Au Zn Au Zn Au Zn Au Zn Au Zn", "substrate_atoms": 36, "positions_from_the_learned_potential_A": [[6.43, 4.38, 7.29], [3.05, 2.8, 7.3], [4.12, 4.92, 6.68], [0.74, 2.27, 6.68], [6.75, 1.17, 8.8], [3.37, 6.02, 8.8], [4.19, 1.24, 8.9], [0.81, 5.95, 8.9], [6.74, 4.77, 10.99], [3.36, 2.42, 10.99], [4.19, 4.81, 10.92], [0.81, 2.37, 10.92], [0.0, 1.2, 13.02], [3.38, 5.99, 13.02], [4.22, 1.2, 13.02], [0.84, 5.99, 13.02], [0.0, 4.79, 15.09], [3.38, 2.4, 15.09], [4.22, 4.79, 15.09], [0.84, 2.4, 15.09], [0.0, 1.2, 17.17], [3.38, 5.99, 17.17], [4.22, 1.2, 17.17], [0.84, 5.99, 17.17], [6.76, 4.79, 19.22], [3.4, 2.37, 19.26], [4.22, 4.77, 19.23], [0.85, 2.42, 19.21], [6.7, 1.22, 21.23], [3.4, 5.96, 21.29], [4.19, 1.18, 21.37], [0.87, 6.07, 21.24], [0.18, 5.02, 23.4], [3.46, 2.22, 23.57], [4.33, 4.67, 23.28], [0.94, 2.58, 23.13], [2.94, 2.33, 36.52], [2.27, 0.18, 35.08], [2.95, 2.34, 33.41], [2.27, 0.18, 31.84], [2.9, 2.34, 30.3], [2.32, 0.16, 28.79], [2.69, 2.73, 26.6], [2.34, 0.17, 25.93], [4.29, 6.64, 36.52], [3.62, 4.49, 35.08], [4.3, 6.65, 33.41], [3.63, 4.49, 31.84], [4.39, 6.57, 30.23], [3.46, 4.38, 28.64], [4.39, 6.49, 27.33], [3.6, 4.97, 25.41], [0.24, 0.89, 36.52], [6.32, 5.93, 35.08], [0.25, 0.9, 33.41], [6.33, 5.93, 31.84], [0.2, 0.94, 30.27], [6.59, 5.8, 28.56], [0.3, 0.99, 27.41], [6.22, 6.77, 25.32], [1.59, 5.21, 36.52], [0.92, 3.05, 35.08], [1.6, 5.22, 33.41], [0.92, 3.06, 31.84], [1.62, 5.22, 30.33], [0.98, 3.3, 28.57], [1.09, 5.02, 26.09], [0.32, 2.5, 25.3], [5.65, 3.77, 36.52], [4.97, 1.61, 35.08], [5.65, 3.78, 33.41], [4.98, 1.62, 31.84], [5.64, 3.75, 30.21], [4.79, 1.65, 28.65], [5.48, 3.74, 27.07], [4.73, 1.45, 25.78]], "relaxed_positions_A": [[6.43, 4.38, 7.29], [3.05, 2.8, 7.3], [4.12, 4.92, 6.68], [0.74, 2.27, 6.68], [6.75, 1.17, 8.8], [3.37, 6.02, 8.8], [4.19, 1.24, 8.9], [0.81, 5.95, 8.9], [6.74, 4.77, 10.99], [3.36, 2.42, 10.99], [4.19, 4.81, 10.92], [0.81, 2.37, 10.92], [0.0, 1.2, 13.02], [3.38, 5.99, 13.02], [4.22, 1.2, 13.02], [0.84, 5.99, 13.02], [0.0, 4.79, 15.09], [3.38, 2.4, 15.09], [4.22, 4.79, 15.09], [0.84, 2.4, 15.09], [0.0, 1.2, 17.17], [3.38, 5.99, 17.17], [4.22, 1.2, 17.17], [0.84, 5.99, 17.17], [6.75, 4.8, 19.23], [3.38, 2.37, 19.27], [4.22, 4.77, 19.23], [0.84, 2.42, 19.2], [6.68, 1.22, 21.23], [3.39, 5.97, 21.3], [4.18, 1.18, 21.37], [0.86, 6.07, 21.25], [0.15, 5.02, 23.42], [3.43, 2.21, 23.6], [4.34, 4.65, 23.25], [0.95, 2.6, 23.08], [2.93, 2.33, 36.49], [2.25, 0.17, 35.05], [2.94, 2.34, 33.38], [2.26, 0.18, 31.81], [2.88, 2.34, 30.27], [2.32, 0.16, 28.78], [2.76, 2.71, 26.54], [2.32, 0.14, 25.96], [4.28, 6.64, 36.49], [3.6, 4.48, 35.05], [4.29, 6.65, 33.38], [3.61, 4.49, 31.81], [4.37, 6.57, 30.23], [3.5, 4.36, 28.62], [4.38, 6.49, 27.35], [3.62, 5.03, 25.37], [0.22, 0.89, 36.49], [6.31, 5.92, 35.05], [0.23, 0.9, 33.38], [6.32, 5.93, 31.81], [0.17, 0.94, 30.27], [6.59, 5.82, 28.53], [0.33, 1.05, 27.45], [6.29, 6.74, 25.44], [1.57, 5.2, 36.49], [0.9, 3.05, 35.05], [1.58, 5.21, 33.38], [0.91, 3.05, 31.81], [1.62, 5.22, 30.31], [1.0, 3.37, 28.5], [1.13, 4.95, 26.08], [0.39, 2.4, 25.27], [5.63, 3.76, 36.49], [4.96, 1.61, 35.05], [5.64, 3.77, 33.38], [4.96, 1.61, 31.81], [5.66, 3.76, 30.19], [4.77, 1.69, 28.61], [5.5, 3.76, 26.98], [4.78, 1.42, 25.79]], "largest_force_eV_per_A": 0.014}, "notes_on_the_results": {"warnings": ["Alone, the slab of AuZn has rearranged, moving an atom of Au by 1.8 Å. Its bare levels are that slab's, and the work is measured against it."]}, "run_times": ["structure search with the learned potential PET-MAD and D3 (76 atoms): 112 s on 16 vCPUs (Intel Xeon).", "r²SCAN+rVV10 potentials and edges of a bulk crystal in our DFT code (4 atoms): 5 s on 16 vCPUs (Intel Xeon).", "HSE06 band edges of a bulk crystal in our DFT code (4 atoms): 23 s on 16 vCPUs (Intel Xeon).", "r²SCAN+rVV10 relaxation of a slab in our DFT code, 5 runs (36 to 76 atoms): 16 to 212 s each on 16 vCPUs (AMD EPYC, Intel Xeon).", "r²SCAN+rVV10 single point of a slab in our DFT code, 5 runs (36 to 76 atoms): 87 to 385 s each on 16 vCPUs (AMD EPYC, Intel Xeon)."]}